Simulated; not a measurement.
{"formula": "Ca3CuGa3Sn2", "space_group": "P-62m", "property": "Bader charges", "method": {"name": "r²SCAN, with Bader's analysis of the density", "program": "our DFT code", "known_error": "In our tests on over 100 crystals, our DFT code's and VASP's mean charges of an element differed by 0.01 e in the median, and by about 0.3 e at most, in perchlorates, where our DFT code's match a calculation with all the electrons."}, "notes": ["A Bader charge is not an oxidation state: in a salt it's usually smaller, and in an alloy it also counts how the atoms share the space.", "Our own script averages the atoms' charges, and gives any maximum of the density on a bond between two like atoms of a non-metal or metalloid to those atoms.", "Electrons between the atoms, as in an electride, count as an atom's unless the density has a maximum there.", "The values leave out spin–orbit coupling."], "structure": {"cell": {"a": 7.276, "c": 4.44}, "sites": [["Ca", "3f", 0.4007, 0, 0], ["Cu", "1a", 0, 0, 0], ["Ga", "3g", 0.7766, 0, 0.5], ["Sn", "2d", "1/3", "2/3", 0.5]], "relaxed_in": "r²SCAN", "starting_structure": "a guess, made by putting other elements into a known structure and scaling its cell"}, "values": {"mean_charges_e": {"Ca": 1.34, "Cu": -0.6, "Ga": -0.33, "Sn": -1.22}, "mean_basin_volumes_Å3": {"Ca": 14.3, "Cu": 20.1, "Ga": 23.2, "Sn": 35.4}}, "ground_state": {"method": "r²SCAN", "program": "our DFT code", "energy_above_hull_meV_per_atom": 94, "magnetic_order": "none"}, "run_times": {"this_property": ["Our DFT code, r²SCAN single point with Bader charges (9 atoms, 539 k-points): 35 s on 4 vCPUs (Intel Xeon)."]}}